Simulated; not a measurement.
{"material": "Im-3m W(110) on P6₃/mmc Zr₂N₂S(0001)", "family": "metals on semiconductors and insulators", "design": {"substrate": "Zr2N2S", "film": "W", "fit": 1}, "method": "One abrupt interface between two stoichiometric slabs in vacuum, at 0 K, with the film strained to the substrate. Indices are on the axes of each space group's standard setting. Each crystal was relaxed beforehand in r²SCAN+rVV10 in VASP. The learned potential PET-MAD ranked its faces and endings, and with D3 chose the arrangement, and but for magnetic metals and some other magnets set the film's thinning and inner displacements and each slab's far face, which DFT holds as they are. r²SCAN+rVV10 in our DFT code (PAW, 480 eV, dipole correction) relaxed up to 6 Å on each side of the interface, and the same atoms of each slab alone, for up to three pairs of endings. The values are those of the pair with the highest work of separation less the cost of its two cuts, which is the potential's less what the bare slabs gain in DFT. Band edges are those of the unstrained bulk crystals in HSE06, plus any spin–orbit shift from r²SCAN in VASP, lined up by the atoms' potentials in each slab's middle, and followed to the interface along any field there.", "check_against_measurements": {"summary": "The barriers were compared with published measurements on 249 pairs, whatever face was measured and with a pair's two barriers related by its measured gap, and were 0.45 eV off for electrons and 0.53 for holes (root mean square), with the largest misses on wide gaps. Their differences between two substrates under one metal beat predicting none, though for electrons only narrowly without the gaps of over 5 eV, but those between two metals on one substrate didn't: they were 0.44 eV off against 0.38, though 70% of those measured at 0.2 eV or more had the right sign. The works were compared with those of 62 pairs, mostly from liquid drops on ceramics or glass and then raised by 28% (the median by which the solid metals' calculated surface energies exceed their liquids' measured surface tensions), and were 0.76 J/m² too high on average, most of all on nitrides, SiC and diamond, and their differences were worse than predicting none (1.04 against 0.54 J/m²). The dipole is unchecked. Where two metals' barriers were calculated to differ by 0.65 eV or more, the measured difference was typically a third of that, so a ranking of metals is the calculation's, and may not hold in real contacts. The 25 electron barriers that were calculated at 0.6 eV or less, with 1.5 eV or more for holes, were 0.5 eV too low on average. About a fifth of the library was added after this comparison: most of its magnets, ordered alloys and semimetals, every crystal of over 24 atoms, and those with Pr, Nd or a noble gas. Eleven electron barriers with those metals, seven of them Cr's, were then 0.77 eV off, or 0.43 without Cr on BN, which was 2.2 eV too low. Three more were stopped unfinished.", "properties": {"electron barrier": {"bar": "missed, with an error in a change of substrate of 0.63 eV, against a bar of 0.40 and 1.31 for predicting no change", "least_change_taken_as_resolved": "0.65 eV"}, "hole barrier": {"bar": "missed, with an error in a change of substrate of 0.80 eV, against a bar of 0.40 and 1.71 for predicting no change", "least_change_taken_as_resolved": "0.8 eV"}}, "failed": {"a barrier's change between two metals on one substrate": "an error of 0.44 eV, against a bar of 0.40 and 0.38 for predicting no change", "work of separation": "an error in a change of 1.04 J/m², against a bar of 0.45 and 0.54 for predicting no change"}}, "warnings": ["Nothing tests how far the two crystals would react in time, or whether this interface could be grown. Other faces, endings or oxygen contents can give very different values."], "caution": "Some of these results are doubtful; see the notes after them.", "substrate": {"formula": "Zr2N2S", "space_group": "P6_3/mmc", "lattice_lengths_A": [3.612, 3.612, 12.842], "face": "(0001)", "cells_in_the_ending": 1, "outer_planes_before_relaxing": "N, Zr at 0.4 Å, S at 2.3 Å", "on_the_relaxed_bare_face": "each element's outermost atom lies at a depth of 0.0 Å for N, 0.5 Å for Zr and 2.4 Å for S", "hse06_gap_eV": 1.43, "r2scan_rvv10_gap_without_spin_orbit_coupling_eV": 0.88, "spin_orbit_coupling_included": true, "bare_ionisation_energy_eV": 5.73, "bare_electron_affinity_eV": 4.3}, "film": {"formula": "W", "space_group": "Im-3m", "lattice_lengths_A": [3.159, 3.159, 3.159], "face": "(110)", "cells_in_the_ending": 1, "outer_planes_before_relaxing": "W, W at 2.2 Å", "note": "The lattice lengths are the unstrained crystal's, and the bare levels the strained film's.", "bare_work_function_eV": 4.97}, "fit": "8 cells of W(110) on 5 of Zr₂N₂S(0001), with [001] along [1-100], in 56.5 Å² and 148 atoms; the film is strained by +1.1% and −1.0% in the plane and +0.1% along its normal", "values": {"electron_barrier_eV": -0.17, "hole_barrier_eV": 1.6, "work_of_separation_J_per_m2": 3.2, "shortest_distance_across_A": 2.04, "interface_dipole_eV": 0.84}, "standard_errors": {"electron_barrier_eV": 0.2, "hole_barrier_eV": 0.2, "interface_dipole_eV": 0.2}, "definitions": {"electron_barrier_eV": "The substrate's conduction edge less the Fermi level.", "hole_barrier_eV": "The Fermi level less the substrate's valence edge.", "work_of_separation_J_per_m2": "The energy to part the interface into two relaxed slabs, with the film still strained.", "shortest_distance_across_A": "The shortest distance between an atom of the substrate and one of the film.", "interface_dipole_eV": "How far joining raises the film's levels against the substrate's, from where a common vacuum level puts them.", "standard_errors": "Rough allowances for tied endings, a field in a slab, charge in r²SCAN's bands or a semimetal's gap on the k-mesh. They aren't statistical, and leave out the method's own error."}, "search": ["the learned potential PET-MAD, with D3's dispersion, relaxed 32 placings, and has a work of separation of 3.31 J/m² for this one", "Zr₂N₂S ends, before relaxing and in one cell of its face, in N, Zr at 0.4 Å, S at 2.3 Å"], "other_endings": [], "bonding": "shortest distance across 2.04 Å (W–N, the film's atom first); contacts within 1.17 times their covalent radii and 0.7 Å of both atoms' shortest: W–N 19.5 per nm² at 2.04–2.40 Å, W–Zr 7.1 per nm² at 2.73–2.83 Å", "structure": {"cell_A": [[0.0, 6.256, 0.0], [-9.029, -3.128, 0.0], [0.0, 0.0, 50.4]], "symbols": "N Zr S Zr N N Zr S Zr N N Zr S Zr N N Zr S Zr N N Zr S Zr N N Zr S Zr N N Zr S Zr N N Zr S Zr N N Zr S Zr N N Zr S Zr N N Zr S Zr N N Zr S Zr N N Zr S Zr N N Zr S Zr N N Zr S Zr N N Zr S Zr N N Zr S Zr N N Zr S Zr N N Zr S Zr N N Zr S Zr N W W W W W W W W W W W W W W W W W W W W W W W W W W W W W W W W W W W W W W W W W W W W W W W W", "substrate_atoms": 100, "positions_from_the_learned_potential_A": [[-5.42, 1.05, 6.66], [-7.22, 2.09, 7.2], [-7.22, 0.0, 9.08], [-7.23, 2.09, 10.97], [-5.42, 1.04, 11.41], [-7.22, 2.09, 13.15], [-5.42, 1.04, 13.59], [-7.22, -0.0, 15.49], [-5.42, 1.04, 17.38], [-7.22, 2.09, 17.83], [-5.42, 1.04, 19.57], [-7.22, 2.09, 20.01], [-7.22, -0.0, 21.91], [-7.22, 2.09, 23.8], [-5.42, 1.04, 24.25], [-7.22, 2.09, 26.01], [-5.43, 1.04, 26.41], [-7.21, -0.06, 28.33], [-5.36, 1.21, 30.19], [-7.3, 2.01, 30.52], [-1.8, 1.05, 6.66], [-3.61, 2.09, 7.2], [-3.61, 0.0, 9.08], [-3.61, 2.09, 10.97], [-1.81, 1.04, 11.41], [-3.61, 2.09, 13.15], [-1.81, 1.04, 13.59], [-3.61, -0.0, 15.49], [-1.81, 1.04, 17.38], [-3.61, 2.09, 17.83], [-1.81, 1.04, 19.57], [-3.61, 2.09, 20.01], [-3.61, -0.0, 21.91], [-3.61, 2.09, 23.8], [-1.81, 1.04, 24.25], [-3.62, 2.08, 26.02], [-1.8, 1.04, 26.39], [-3.64, -0.07, 28.42], [-1.78, 1.01, 30.03], [-3.42, 2.11, 30.51], [-3.61, 4.18, 6.66], [-5.42, -1.04, 7.2], [-5.42, 3.13, 9.08], [-5.42, -1.04, 10.97], [-3.61, 4.17, 11.41], [-5.42, -1.04, 13.15], [-3.61, 4.17, 13.59], [-5.42, 3.13, 15.49], [-3.61, 4.17, 17.38], [-5.42, -1.04, 17.83], [-3.61, 4.17, 19.57], [-5.42, -1.04, 20.01], [-5.42, 3.13, 21.91], [-5.42, -1.04, 23.8], [-3.61, 4.17, 24.25], [-5.41, -1.04, 26.0], [-3.61, 4.17, 26.41], [-5.41, 3.21, 28.39], [-3.62, 4.14, 30.18], [-5.94, -0.83, 31.25], [-7.22, -2.08, 6.66], [-9.03, -1.04, 7.2], [-9.03, -3.13, 9.08], [-0.0, 2.09, 10.97], [-7.22, -2.09, 11.41], [0.0, 2.09, 13.15], [-7.22, -2.09, 13.59], [0.0, 0.0, 15.49], [-7.22, -2.09, 17.38], [0.0, 2.09, 17.83], [-7.22, -2.09, 19.57], [0.0, 2.09, 20.01], [0.0, 0.0, 21.91], [0.0, 2.09, 23.8], [-7.22, -2.09, 24.25], [-0.0, 2.08, 25.98], [-7.22, -2.07, 26.4], [-0.03, 0.02, 28.31], [-7.26, -2.16, 30.17], [-0.04, 2.13, 31.06], [-9.03, 1.05, 6.66], [-1.8, 5.22, 7.2], [-1.81, 3.13, 9.08], [-1.81, 5.21, 10.97], [0.0, 4.17, 11.41], [-1.81, 5.21, 13.15], [0.0, 4.17, 13.59], [-1.81, 3.13, 15.49], [0.0, 4.17, 17.38], [-1.81, 5.21, 17.83], [0.0, 4.17, 19.57], [-1.81, 5.21, 20.01], [-1.81, 3.13, 21.91], [-1.81, 5.21, 23.8], [0.0, 4.17, 24.25], [-1.81, 5.22, 26.0], [-9.02, 1.04, 26.39], [-1.76, 3.15, 28.31], [-9.01, 1.04, 30.02], [-1.68, 5.18, 31.07], [-5.34, -1.0, 43.74], [-5.34, 0.57, 41.58], [-5.34, -1.0, 39.36], [-5.34, 0.57, 37.13], [-5.34, -1.01, 34.96], [-5.31, 0.47, 32.82], [-3.09, 3.69, 43.74], [-3.08, -1.0, 41.58], [-3.08, 3.69, 39.36], [-3.07, -1.0, 37.12], [-3.08, 3.68, 34.88], [-3.02, -0.97, 32.74], [-7.6, -2.56, 43.74], [-7.6, -1.0, 41.58], [-7.6, -2.56, 39.36], [-7.61, -1.0, 37.12], [-7.61, -2.56, 34.86], [-7.61, -0.96, 32.69], [-5.34, 2.13, 43.74], [-5.34, 3.69, 41.58], [-5.34, 2.13, 39.36], [-5.34, 3.69, 37.13], [-5.34, 2.14, 34.93], [-5.31, 3.79, 32.65], [-3.09, 0.56, 43.74], [-3.08, 2.13, 41.58], [-3.08, 0.57, 39.36], [-3.08, 2.13, 37.13], [-3.06, 0.57, 34.91], [-3.23, 2.1, 32.56], [-0.83, 5.26, 43.74], [-0.83, 0.57, 41.58], [-0.83, 5.26, 39.36], [-0.82, 0.56, 37.11], [-0.79, 5.25, 34.87], [-0.79, 0.54, 32.55], [-7.6, 0.56, 43.74], [-7.6, 2.13, 41.58], [-7.6, 0.57, 39.36], [-7.61, 2.13, 37.12], [-7.62, 0.57, 34.88], [-7.48, 2.14, 32.56], [-0.83, 2.13, 43.74], [-0.83, 3.69, 41.58], [-0.83, 2.13, 39.36], [-0.83, 3.69, 37.11], [-0.85, 2.12, 34.86], [-0.85, 3.65, 32.59]], "relaxed_positions_A": [[-5.42, 1.05, 6.66], [-7.22, 2.09, 7.2], [-7.22, 0.0, 9.08], [-7.23, 2.09, 10.97], [-5.42, 1.04, 11.41], [-7.22, 2.09, 13.15], [-5.42, 1.04, 13.59], [-7.22, 0.0, 15.49], [-5.42, 1.04, 17.38], [-7.22, 2.09, 17.83], [-5.42, 1.04, 19.57], [-7.22, 2.09, 20.01], [-7.22, 0.0, 21.91], [-7.22, 2.09, 23.8], [-5.42, 1.04, 24.25], [-7.22, 2.09, 26.01], [-5.42, 1.04, 26.41], [-7.2, -0.06, 28.35], [-5.38, 1.25, 30.21], [-7.33, 2.03, 30.54], [-1.8, 1.05, 6.66], [-3.61, 2.09, 7.2], [-3.61, 0.0, 9.08], [-3.61, 2.09, 10.97], [-1.81, 1.04, 11.41], [-3.61, 2.09, 13.15], [-1.81, 1.04, 13.59], [-3.61, 0.0, 15.49], [-1.81, 1.04, 17.38], [-3.61, 2.09, 17.83], [-1.81, 1.04, 19.57], [-3.61, 2.09, 20.01], [-3.61, 0.0, 21.91], [-3.61, 2.09, 23.8], [-1.81, 1.04, 24.25], [-3.62, 2.08, 26.01], [-1.8, 1.05, 26.4], [-3.66, -0.05, 28.42], [-1.8, 0.96, 30.06], [-3.39, 2.15, 30.55], [-3.61, 4.18, 6.66], [-5.42, -1.04, 7.2], [-5.42, 3.13, 9.08], [-5.42, -1.04, 10.97], [-3.61, 4.17, 11.41], [-5.42, -1.04, 13.15], [-3.61, 4.17, 13.59], [-5.42, 3.13, 15.49], [-3.61, 4.17, 17.38], [-5.42, -1.04, 17.83], [-3.61, 4.17, 19.57], [-5.42, -1.04, 20.01], [-5.42, 3.13, 21.91], [-5.42, -1.04, 23.8], [-3.61, 4.17, 24.25], [-5.41, -1.04, 25.99], [-3.61, 4.17, 26.41], [-5.42, 3.22, 28.37], [-3.69, 4.18, 30.21], [-5.86, -0.85, 31.29], [-7.22, -2.08, 6.66], [-9.03, -1.04, 7.2], [-9.03, -3.13, 9.08], [-0.0, 2.09, 10.97], [-7.22, -2.09, 11.41], [0.0, 2.09, 13.15], [-7.22, -2.09, 13.59], [0.0, 0.0, 15.49], [-7.22, -2.09, 17.38], [0.0, 2.09, 17.83], [-7.22, -2.09, 19.57], [0.0, 2.09, 20.01], [0.0, 0.0, 21.91], [0.0, 2.09, 23.8], [-7.22, -2.09, 24.25], [-0.0, 2.09, 25.99], [-7.22, -2.08, 26.41], [-0.03, 0.01, 28.32], [-7.23, -2.15, 30.18], [-0.07, 2.1, 31.12], [-9.03, 1.05, 6.66], [-1.8, 5.22, 7.2], [-1.81, 3.13, 9.08], [-1.81, 5.21, 10.97], [0.0, 4.17, 11.41], [-1.81, 5.21, 13.15], [0.0, 4.17, 13.59], [-1.81, 3.13, 15.49], [0.0, 4.17, 17.38], [-1.81, 5.21, 17.83], [0.0, 4.17, 19.57], [-1.81, 5.21, 20.01], [-1.81, 3.13, 21.91], [-1.81, 5.21, 23.8], [0.0, 4.17, 24.25], [-1.81, 5.22, 26.0], [-9.03, 1.04, 26.41], [-1.78, 3.15, 28.32], [-9.01, 1.0, 30.04], [-1.67, 5.13, 31.15], [-5.32, -1.01, 43.75], [-5.32, 0.55, 41.6], [-5.32, -1.01, 39.37], [-5.32, 0.56, 37.15], [-5.32, -1.02, 34.97], [-5.3, 0.47, 32.83], [-3.07, 3.68, 43.75], [-3.06, -1.01, 41.6], [-3.06, 3.68, 39.37], [-3.06, -1.01, 37.15], [-3.05, 3.68, 34.91], [-3.01, -0.97, 32.78], [-7.58, -2.58, 43.75], [-7.58, -1.01, 41.6], [-7.58, -2.58, 39.37], [-7.58, -1.01, 37.14], [-7.59, -2.57, 34.88], [-7.58, -0.97, 32.72], [-5.32, 2.11, 43.75], [-5.32, 3.68, 41.6], [-5.32, 2.12, 39.37], [-5.33, 3.68, 37.15], [-5.32, 2.13, 34.94], [-5.31, 3.76, 32.7], [-3.07, 0.55, 43.75], [-3.06, 2.12, 41.6], [-3.06, 0.55, 39.37], [-3.06, 2.12, 37.15], [-3.04, 0.56, 34.94], [-3.2, 2.1, 32.58], [-0.81, 5.24, 43.75], [-0.81, 0.55, 41.6], [-0.81, 5.24, 39.37], [-0.8, 0.55, 37.13], [-0.78, 5.23, 34.89], [-0.79, 0.58, 32.6], [-7.58, 0.55, 43.75], [-7.58, 2.12, 41.6], [-7.58, 0.55, 39.37], [-7.58, 2.12, 37.15], [-7.6, 0.56, 34.91], [-7.48, 2.14, 32.6], [-0.81, 2.11, 43.75], [-0.81, 3.68, 41.6], [-0.81, 2.12, 39.37], [-0.81, 3.68, 37.13], [-0.82, 2.1, 34.89], [-0.83, 3.67, 32.63]], "largest_force_eV_per_A": 0.034}, "notes_on_the_results": {"known_limit": "Against measurements of liquid metals on crystals with a gap, this method's works of separation did worse than predicting no change. They are those of ideal, clean faces, and can be many times the measured ones, above all on diamond, SiC and nitrides. ", "warnings": ["The Fermi level has reached r²SCAN's own conduction band, whose carriers hold it back, so the barriers are less sure. The edges are read just behind the relaxed atoms.", "A negative barrier's size isn't reliable, since the edges were corrected after the charge had settled, and the k-mesh misses the band's extremum. It means that there is little or no barrier, and that the other is about the gap."]}, "run_times": ["structure search with the learned potential PET-MAD and D3 (148 atoms): 388 s on 16 vCPUs (AMD EPYC).", "r²SCAN+rVV10 potentials and edges of a bulk crystal in our DFT code (10 atoms): 8 s on 16 vCPUs (AMD EPYC).", "HSE06 band edges of a bulk crystal in our DFT code (10 atoms): 9 s on 16 vCPUs (AMD EPYC).", "r²SCAN+rVV10 relaxation of a slab in our DFT code, 3 runs (48 to 148 atoms): 54 to 533 s each on 16 vCPUs (AMD EPYC, Intel Xeon).", "r²SCAN+rVV10 single point of a slab in our DFT code (148 atoms): 258 s on 60 vCPUs (AMD EPYC).", "r²SCAN+rVV10 single point of a slab in our DFT code, 2 runs (48 to 100 atoms): 43 to 151 s each on 16 vCPUs (AMD EPYC)."]}